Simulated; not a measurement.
{"series": "Adsorption of SiH(NMe2)3 on Si(111)", "what_changes": "how the surface is ended", "about": "These values are gathered from the members' own records, and the series may have further members that aren't given here. A pair of members is compared in the methods that have both. The methods disagree on it if two put it in opposite orders, each by more than any stated margin, and it's otherwise too close to tell if one is within that margin. Signs are counted likewise. A percentage is null where the mean size is within the margin. Agreement between methods doesn't show that they're right.", "quantities": [{"quantity": "adsorption energy, in eV", "methods_and_checks": ["Plane-wave PAW DFT, with one adsorbate in a periodic slab's cell. A learned potential proposed the poses, r²SCAN+rVV10 relaxed the best, and the other functionals took its lowest structure, which they relaxed again on metals and left as it was elsewhere, so another form may be lower in them. Each value is for the lowest structure found in which the adsorbate stays whole, counted from the clean slab and the free adsorbate, and is negative for binding. A member that reacted in every start, or in effect in its lowest structure, is missing. Reactions weren't searched for and no barrier was calculated, so a member with no remark on a lower product may be only metastable too. Members can also differ in their cell, as each one's coverage shows, and unlike surfaces in their slab's thickness and in how fully they're ended."], "members": [{"member": "Si(111), with one CH₃ on each top Si atom", "note": "0.9 per nm²; no bond to the surface; its class is unchecked against measurements", "r²SCAN+rVV10": -0.48, "rev-vdW-DF2": -0.44, "RPBE-D3": -0.46, "HSE06-D3": -0.53, "ωB97M-V": -0.57}, {"member": "Si(111), with one Cl on each top Si atom", "note": "0.9 per nm²; no bond to the surface; its class is unchecked against measurements; its own record has a doubt", "r²SCAN+rVV10": -0.48, "rev-vdW-DF2": -0.45, "RPBE-D3": -0.45, "HSE06-D3": -0.51}, {"member": "Si(111), with one H on each top Si atom", "note": "0.9 per nm²; no bond to the surface; its class is unchecked against measurements", "r²SCAN+rVV10": -0.49, "rev-vdW-DF2": -0.49, "RPBE-D3": -0.48, "HSE06-D3": -0.66, "ωB97M-V": -0.65}], "agreement": {"margin": 0.05, "all methods": {"on_each_member's_sign": {"agree": 3, "disagree": 0}, "on_each_pair's_order": {"agree": 0, "disagree": 0, "too_close_to_tell": 3}}, "rev-vdW-DF2 against r²SCAN+rVV10": {"on_each_member's_sign": {"agree": 3, "disagree": 0}, "on_each_pair's_order": {"agree": 0, "disagree": 0, "too_close_to_tell": 3}, "mean_difference": 0.0233, "mean_absolute_difference_as_percent_of_the_mean_size": 4.8, "mean_absolute_difference_in_changes_between_members_as_percent_of_their_mean_size": null}, "RPBE-D3 against r²SCAN+rVV10": {"on_each_member's_sign": {"agree": 3, "disagree": 0}, "on_each_pair's_order": {"agree": 0, "disagree": 0, "too_close_to_tell": 3}, "mean_difference": 0.02, "mean_absolute_difference_as_percent_of_the_mean_size": 4.1, "mean_absolute_difference_in_changes_between_members_as_percent_of_their_mean_size": null}, "HSE06-D3 against r²SCAN+rVV10": {"on_each_member's_sign": {"agree": 3, "disagree": 0}, "on_each_pair's_order": {"agree": 0, "disagree": 0, "too_close_to_tell": 3}, "mean_difference": -0.0833, "mean_absolute_difference_as_percent_of_the_mean_size": 17.2, "mean_absolute_difference_in_changes_between_members_as_percent_of_their_mean_size": null}, "ωB97M-V against r²SCAN+rVV10": {"on_each_member's_sign": {"agree": 2, "disagree": 0}, "on_each_pair's_order": {"agree": 0, "disagree": 0, "too_close_to_tell": 1}, "mean_difference": -0.125, "mean_absolute_difference_as_percent_of_the_mean_size": 25.8, "mean_absolute_difference_in_changes_between_members_as_percent_of_their_mean_size": null}}}]}